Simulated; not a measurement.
{"title": "Diffusion of Cu through hexagonal VN, as an interstitial", "series": ["Cu in conducting nitrides, between the sites", "Guests in hexagonal VN, between the sites"], "method": "Plane-wave PAW DFT in our DFT code, in a neutral periodic cell of the ideal crystal, of fixed size, at 0 K, with no zero-point energy or spin–orbit coupling. The learned potential PET-OMat-S 1.0 proposed starting structures, and gives none of the values. r²SCAN relaxed them with quicker settings: a 2×2×2 k-mesh, a smearing of 0.2 eV, coarser grids, larger cores for a host's late metals, and plane waves that fade out around 390 eV. r²SCAN's energies are single points at those structures, on a 6×6×6 mesh (interpolated from a coarser one) with that cutoff at 510 eV and a search for lower electronic and magnetic states, and are extrapolated from a smearing of 0.1 eV to none. PBEsol, RPBE and optB86b-vdW gave single points on the coarse mesh, with spin only where r²SCAN has moments and with those structures stretched to each one's own lattice, and take r²SCAN's correction for the mesh. ", "search": "The potential found 15 forms and tried 38 paths between them. r²SCAN then made 20 relaxations, screened the saddles that could matter by single points, and made 9 climbing-image elastic bands, from bent starts. No saddle's vibrations were calculated. The search lets the guest push out a host atom that stays near, but adds no other defect to the ideal crystal. This is diffusion through the perfect lattice, while in a real film grain boundaries are often much faster.", "definitions": "The migration barrier is the highest saddle of the lowest path found on which the guest can travel without end, over the defect's lowest form. The highest saddle over the guest's own element is the solution energy plus the barrier. The guest comes from face-centred cubic Cu. A relaxation volume is by how much the defect would swell the crystal at a fixed shape (which the bulk modulus also assumes), and directions are on the conventional cell's three axes.", "known_errors": "Interstitials' barriers in compounds haven't been checked against measurements. In tests, a final mesh 1.6 times as dense moved 9 barriers by 0.01 eV on average (0.4% of their size, and 0.03 eV at most), and 21 vacancies' formation energies by 0.03 eV on average (1.4% of their size, and 0.13 eV at most). Cells of twice the size moved 14 barriers by 0.09 eV on average (3.0% of their size, and 0.39 eV at most), and 12 vacancies' formation energies by 0.07 eV on average (2.3% of their size, and 0.29 eV at most). VASP in our DFT code's place moved 7 barriers by 0.01 eV on average (0.3% of their size, and 0.02 eV at most), and 4 vacancies' formation energies by 0.01 eV on average (0.3% of their size, and 0.02 eV at most). The search can miss a lower path or form. Of 53 routes that a test searched again, twice as hard and with other potentials, 4 ended with a saddle or a resting form over 0.1 eV lower, and 2 with one that much higher, by up to 23% of the barrier. ", "host": {"name": "hexagonal VN", "structure": "WC type", "space_group": "P-6m2 (187)", "r²SCAN lattice constants, Å": [2.728, 2.728, 2.633], "r²SCAN bulk modulus, GPa": 359, "supercell": "128 sites, at least 10.53 Å from their images", "formation energy, eV per atom": {"r²SCAN": -1.35, "PBEsol": -1.38, "RPBE": -0.97, "optB86b-vdW": -1.37}, "r²SCAN mean Bader charges, e": {"V": 1.49, "N": -1.49}, "r²SCAN chemical potentials, in eV from the pure elements'": {"V-rich": {"V": 0.0, "N": -2.71}, "N-rich": {"V": -2.71, "N": 0.0}}}, "values": {"migration barrier, eV": {"r²SCAN": 2.97, "PBEsol": 3.16, "RPBE": 2.84, "optB86b-vdW": 2.97}, "solution energy, eV": {"r²SCAN": 8.69, "PBEsol": 8.69, "RPBE": 8.43, "optB86b-vdW": 8.6}, "highest saddle over the guest's own element, eV": {"r²SCAN": 11.65, "PBEsol": 11.85, "RPBE": 11.27, "optB86b-vdW": 11.57}, "directions": "That barrier is for travel in all three dimensions.", "agreement": "r²SCAN, PBEsol, RPBE and optB86b-vdW put the migration barrier from 2.84 to 3.16 eV, a spread of 11% of r²SCAN's value."}, "rates": {"about": "Each is log₁₀ of a rate in s⁻¹, as ν exp(−E/kT) with that functional's energy. ν is 6.9 THz, the frequency in a sine-shaped well of the limiting hop's r²SCAN height, length and mass. That leaves out the entropy and the number of equivalent hops, which can add two or more decades, and an error of 0.1 eV is 0.75 decades at 400 °C.", "one interstitial's passages over the highest saddle": {"100 °C": {"r²SCAN": -27.2, "PBEsol": -29.9, "RPBE": -25.5, "optB86b-vdW": -27.2}, "400 °C": {"r²SCAN": -9.4, "PBEsol": -10.8, "RPBE": -8.4, "optB86b-vdW": -9.4}, "800 °C": {"r²SCAN": -1.1, "PBEsol": -2.0, "RPBE": -0.5, "optB86b-vdW": -1.1}}}, "the lowest form, in r²SCAN": {"form": "The guest lies off the sites, 1.57 Å from the nearest.", "guest's nearest atoms' distances, Å": {"N": [1.77, 1.77, 1.77], "V": [2.21, 2.21, 2.21, 2.21, 2.21, 2.21]}, "guest's Bader charge, e": 0.05, "guest's Bader volume, Å³": 8.1, "guest's moment, μB": 0.0, "relaxation volume, Å³": 15.4, "atoms around the guest (x y z from it, Å)": "N 1.54 0.89 0.00; N 0.00 -1.77 0.00; N -1.54 0.89 0.00; V 1.49 -0.86 -1.39; V 0.00 1.72 -1.39; V -1.49 -0.86 -1.39; V 1.48 -0.86 1.39; V -1.49 -0.86 1.39; V 0.00 1.72 1.39; N -1.38 0.80 -2.64; N 0.00 -1.59 -2.64; N 1.38 0.80 -2.64; N -1.38 0.80 2.64; N 1.38 0.80 2.64; N 0.00 -1.59 2.64; N 2.76 -1.59 0.00; N -2.76 -1.59 0.00; N 0.00 3.19 0.00; V -2.76 1.59 -1.33; V 2.76 1.59 -1.33; V 0.00 -3.19 -1.33; V -2.76 1.59 1.34"}, "the highest saddle, in r²SCAN": {"on a hop in which": "the guest moves 1.9 Å and an atom of V moves 1.2 Å", "guest's nearest atoms' distances, Å": {"N": [1.77, 1.97, 2.08], "V": [1.98, 2.1]}, "guest's Bader charge, e": 0.42, "guest's Bader volume, Å³": 8.2, "guest's moment, μB": 0.01, "relaxation volume, Å³": 17.7, "atoms around the guest (x y z from it, Å)": "N 0.56 -1.09 -1.28; N 0.51 -0.94 1.66; V -1.91 0.21 0.48; N -0.99 1.51 -1.04; V 2.07 -0.11 0.31; V 0.43 2.31 0.29; N -0.97 1.53 1.67; V -0.95 -0.16 -2.35; N 1.80 1.46 -1.05; V 0.45 -2.50 0.26; N -2.42 -0.93 -1.06; N 1.81 1.47 1.61; V 1.81 -0.14 -2.39; V -0.94 -0.13 2.91; N -2.38 -1.03 1.75; V 0.40 2.23 -2.35; V -2.37 2.40 0.27; V 1.80 -0.13 2.91; V -2.34 -2.51 0.28; N 3.19 -0.93 -1.08"}, "path": {"about": "Energies here are r²SCAN's with the quicker settings, over form A, which is the lowest with the final ones. These hops can be repeated without end, and each round advances the guest by 2.73 Å along [1 1 0] on average.", "forms": {"A": {"energy, eV": 0.0, "form": "The guest lies off the sites, 1.57 Å from the nearest."}, "B": {"energy, eV": 2.54, "form": "The guest lies off the sites, 0.74 Å from the nearest. Empty or shared site: V (0.7 Å from the guest). An atom of V lies off the sites, 2.0 Å from the guest."}}, "hops": [{"from": "A", "to": "B", "in which": "the guest moves 1.9 Å and an atom of V moves 1.2 Å", "top, eV": 2.95}, {"from": "B", "to": "A", "in which": "the guest moves 1.9 Å and an atom of V moves 1.2 Å", "top, eV": 2.95}]}, "run_times": ["r²SCAN relaxation of the perfect supercell, in our DFT code (128 atoms): 50 s on 16 vCPUs (AMD EPYC).", "r²SCAN single points at the full cutoff, on the fine mesh with a search for lower electronic states, and on the coarse mesh, in our DFT code, 4 runs (128 to 129 atoms): 379 to 861 s each on 32 vCPUs (AMD EPYC, Intel Xeon).", "single points in PBEsol, RPBE, optB86b-vdW, in our DFT code, 2 runs (128 to 129 atoms): 97 to 2,338 s each on 8 vCPUs (AMD EPYC).", "relaxations of a reference crystal or molecule in each functional, in our DFT code, 8 runs (1 to 2 atoms): 6 to 26 s each on 8 vCPUs (AMD EPYC).", "a search for forms and paths with the learned potential PET-OMat-S 1.0, which only proposes structures (129 atoms): 1,062 s on 8 vCPUs (AMD EPYC).", "a stretch of the search for the lowest path, which is many r²SCAN relaxations and elastic bands, in our DFT code, 2 runs (129 atoms): 2,417 to 2,891 s each on 16 vCPUs (AMD EPYC).", "single points in HSE06, in our DFT code (129 atoms): 131 s on one H200."]}